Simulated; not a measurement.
{"formula": "Y5O4(TeO3)2Cl3", "space_group": "C2/m", "property": "band gap", "method": {"name": "HSE06, without phonons or spin–orbit coupling, but for the values that name the coupling", "program": "dft", "known_error": "In our tests on crystals other than halides to which it gave 4 to 6 eV, HSE06 missed 14 measured band gaps by 0.4 eV on average, nearly always too narrow, and 28 edges of absorption by as much, either way."}, "notes": ["HSE06's band edges were sought on its k-mesh, at points where the ground state's bands lie at or near their edges, and where its own levels pointed to a narrower gap. So a place that symmetry doesn't fix is usually taken from those bands, and is only rough.", "The change that spin–orbit coupling makes to the gap is from HSE06 made self-consistent with it.", "Coordinates of k are in the reciprocal axes of the conventional cell."], "structure": {"cell": {"a": 12.105, "b": 5.534, "c": 10.001, "beta": 90.47}, "sites": [["Y", "2a", 0, 0, 0], ["Y", "4i", 0.2888, 0, 0.9], ["Y", "4i", 0.4049, 0, 0.2237], ["Te", "4i", 0.0907, 0, 0.3305], ["Cl", "2d", 0, 0.5, 0.5], ["Cl", "4i", 0.1629, 0, 0.657], ["O", "4i", 0.238, 0, 0.293], ["O", "8j", 0.0587, 0.2447, 0.2013], ["O", "8j", 0.1439, 0.2533, 0.9426]], "relaxed_in": "r²SCAN", "starting_structure": "a guess, made by putting other elements into another crystal's structure, and relaxing or resizing it with learned potentials"}, "values": {"band_gap_eV": 4.94, "gap_type": "indirect, but nearly direct", "valence_top_at": "Γ", "conduction_bottom_at": "near k = (0.11, 0.52, −0.49)", "least_direct_gap_eV": 4.96, "least_direct_gap_at": "near k = (0, 0.5, 0.5)", "band_gap_with_spin_orbit_eV": 4.92, "least_direct_gap_with_spin_orbit_eV": 4.93}, "ground_state": {"method": "r²SCAN", "program": "dft", "energy_above_hull_meV_per_atom": 0, "band_gap_eV": 3.99, "band_gap_with_spin_orbit_eV": 3.96, "magnetic_order": "none"}, "run_times": {"this_property": ["HSE06 single point with band energies, 2 runs (20 atoms): 25 s (18 k-points, bands at 3 k-points) and 41 s (24 k-points, bands at 9 k-points) on 16 vCPUs (Intel Xeon).", "HSE06+SOC single point with band energies (20 atoms, 18 k-points, bands at 3 k-points): 2.0 min on 32 vCPUs (Intel Xeon).", "Together these used 82 vCPU-minutes."]}}